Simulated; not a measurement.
{"formula": "Mg2Cu3In", "space_group": "P6_3/mmc", "property": "orbital make-up of the electronic states", "method": {"name": "r²SCAN, with Löwdin's projections of the states", "program": "our DFT code", "known_error": "In our tests on 61 crystals, our DFT code and VASP agreed within 0.05 eV on a centre and 1 point on a share nine times in ten, but another choice of orbitals often changes a share by 10 to 60% of itself, and typically moves a centre by 0.1 eV, or by 0.3 for an early metal's d and 0.7 for a metal's p."}, "notes": ["Our DFT code projects the states on free atoms' orbitals, made orthogonal by Löwdin's method, and our own script averages over energy, so counts and shares are approximate.", "A shell's centre is the mean energy of the middle 80% of its filled states, over all its element's atoms, and its marks are the means around their 10% and 90% points. Its count includes its share of the bonds, so a formally empty shell has one too.", "Energies are from the Fermi level, and states are counted down to −12 eV, or −17 for In 5s and In 5p. A shell may have gaps between its marks, so its centre is a mean and needn't be a level. Weight in a distant band can pull a mark far out, and the centre too.", "Densities of states are of both spins, and are converged to about 5%, except beside narrow peaks and in dips. Those at the Fermi level are averaged over about 0.1 eV, so beside a steep edge they take in its tail.", "These states are calculated without spin–orbit coupling, which would split In 5p."], "caution": "Some of these results are doubtful; see the notes after them.", "values": {"filled_shells": {"Cu 3d": {"electrons_per_atom": 9.8, "centre_eV": -3.15, "lower_mark_eV": -4.1, "upper_mark_eV": -2.2}, "In 5s": {"electrons_per_atom": 1.5, "centre_eV": -6.23, "lower_mark_eV": -8.7, "upper_mark_eV": -1.5}, "In 5p": {"electrons_per_atom": 3.4, "centre_eV": -3.14, "lower_mark_eV": -6.1, "upper_mark_eV": -0.5}}, "states_at_the_fermi_level_per_eV_per_atom": 0.26, "mean_states_per_eV_per_atom_in_ranges_from_the_fermi_level": {"−1.5 to 0 eV": 0.38, "−0.3 to 0 eV": 0.29, "0 to 0.3 eV": 0.21, "0 to 1.5 eV": 0.23}, "shares_at_the_fermi_level_percent": {"In 5p": 36, "Cu 3d": 16, "In 5s": 4, "the rest": 44}, "states_at_the_fermi_level_per_eV_per_atom_of_its_element": {"Cu 3d": 0.081, "In 5s": 0.064, "In 5p": 0.57}}, "structure": {"cell": {"a": 5.172, "c": 8.28}, "sites": [["Mg", "4f", "1/3", "2/3", 0.0661], ["Cu", "6h", 0.8237, 0.6474, 0.25], ["In", "2a", 0, 0, 0]], "relaxed_in": "r²SCAN", "starting_structure": "a guess, made by putting other elements into another crystal's structure, and relaxing or resizing it with learned potentials"}, "ground_state": {"method": "r²SCAN", "program": "our DFT code", "energy_above_hull_meV_per_atom": 0, "magnetic_order": "none"}, "notes_on_the_results": {"notes": ["Within 1.5 eV of the Fermi level the density of states, per eV and atom and averaged over about 0.1 eV, is highest (0.46) at −0.70 eV. Within 1.5 eV of the Fermi level it is lowest (0.17) at +1.40 eV.", "The rest of the states lies in shells that aren't named, such as most elements' outer s, or in no orbital, as between the atoms. At the Fermi level it is so large that the named shells are a poor description. Most metals' empty p shells aren't projected on, so their neighbours' counts and shares take in part of that weight."]}, "run_times": {"this_property": ["Our DFT code, r²SCAN single point with density of states (12 atoms, 320 k-points, 1,800-point k-mesh for the density of states): 15 s on 16 vCPUs (AMD EPYC)."]}}